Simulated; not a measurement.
{"material": "I4/mmm K₂MgH₄(001) on P4/nmm CaHI(001)", "family": "junctions of semiconductors and insulators", "design": {"substrate": "CaHI", "film": "K2MgH4", "fit": 1}, "method": "One abrupt interface between two stoichiometric slabs in vacuum, at 0 K, with the film strained to the substrate. Indices are on the axes of each space group's standard setting. Each crystal was relaxed beforehand in r²SCAN+rVV10 in VASP. The learned potential PET-MAD ranked its faces and endings, and with D3 chose the arrangement, and but for magnetic metals and some other magnets set the film's thinning and inner displacements and each slab's far face, which DFT holds as they are. r²SCAN+rVV10 in our DFT code (PAW, 480 eV, dipole correction) relaxed up to 6 Å on each side of the interface, and the same atoms of each slab alone, for up to three pairs of endings. The values are those of the pair with the highest work of separation less the cost of its two cuts, which is the potential's less what the bare slabs gain in DFT. Band edges are those of the unstrained bulk crystals in HSE06, plus any spin–orbit shift from r²SCAN in VASP, lined up by the atoms' potentials in each slab's middle, and followed to the interface along any field there.", "check_against_measurements": {"summary": "The valence offsets were compared with published measurements on 103 pairs, whatever face was measured, and the conduction offsets on 40, many of them derived from measured gaps. They were 0.91 and 0.93 eV off (root mean square). Half of the valence offsets were within 0.38 eV, but 19 missed by over 1 eV, and the worst by 3.9 eV. Sorted afterwards, those with a face that is said to be made neutral by a partly filled plane, or with a warning of a field, did no better than predicting no change, and those with a gap of over 6 eV were about 1.2 eV off. The work and the dipole are unchecked. About a fifth of the library was added after this comparison: most of its magnets, ordered alloys and semimetals, every crystal of over 24 atoms, and those with Pr, Nd or a noble gas.", "properties": {"valence offset": {"bar": "missed, with a mean error in a change of 0.92 eV, against a bar of 0.35 and 1.76 for predicting no change", "least_change_taken_as_resolved": "0.95 eV"}, "conduction offset": {"bar": "missed, with a mean error in a change of 0.70 eV, against a bar of 0.35 and 1.42 for predicting no change", "least_change_taken_as_resolved": "0.95 eV"}}}, "known_limit": "Our DFT code often warns that a k-mesh, which is shifted off Γ, lacks the crystal's symmetry. For 107 bulk crystals with that warning, the HSE06 gaps were within 0.1 eV of VASP's. Its effect on the slabs is untested.", "warnings": ["Nothing tests how far the two crystals would react in time, or whether this interface could be grown. Other faces, endings or oxygen contents can give very different values."], "substrate": {"formula": "CaHI", "space_group": "P4/nmm", "lattice_lengths_A": [4.012, 4.012, 8.758], "face": "(001)", "cells_in_the_ending": 1, "outer_planes_before_relaxing": "I, Ca at 1.6 Å, H₂ at 2.8 Å", "on_the_relaxed_bare_face": "each element's outermost atom lies at a depth of 0.0 Å for I, 1.6 Å for Ca and 2.8 Å for H", "hse06_gap_eV": 3.91, "r2scan_rvv10_gap_without_spin_orbit_coupling_eV": 3.6, "spin_orbit_coupling_included": true, "bare_ionisation_energy_eV": 6.63, "bare_electron_affinity_eV": 2.71}, "film": {"formula": "K2MgH4", "space_group": "I4/mmm", "lattice_lengths_A": [3.986, 3.986, 13.451], "face": "(001)", "cells_in_the_ending": 1, "outer_planes_before_relaxing": "KH, MgH₂ at 2.0 Å", "on_the_relaxed_bare_face": "each element's outermost atom lies at a depth of 0.0 Å for H, 0.1 Å for K and 2.0 Å for Mg", "note": "The lattice lengths are the unstrained crystal's, and the bare levels the strained film's.", "hse06_gap_eV": 4.6, "r2scan_rvv10_gap_without_spin_orbit_coupling_eV": 4.06, "spin_orbit_coupling_included": false, "bare_ionisation_energy_eV": 4.2, "bare_electron_affinity_eV": -0.4}, "fit": "1 cell of K₂MgH₄(001) on 1 of CaHI(001), with [100] along [100], in 16.1 Å² and 39 atoms; the film is strained by +0.6% and +0.6% in the plane and −0.1% along its normal", "values": {"valence_offset_eV": 2.4, "conduction_offset_eV": 3.09, "work_of_separation_J_per_m2": 0.18, "shortest_distance_across_A": 3.84, "interface_dipole_eV": -0.03, "alignment": "staggered (type II), with the lower conduction edge in CaHI and the higher valence edge in K₂MgH₄"}, "standard_errors": {}, "definitions": {"valence_offset_eV": "The film's valence edge less the substrate's.", "conduction_offset_eV": "The film's conduction edge less the substrate's.", "work_of_separation_J_per_m2": "The energy to part the interface into two relaxed slabs, with the film still strained.", "shortest_distance_across_A": "The shortest distance between an atom of the substrate and one of the film.", "interface_dipole_eV": "How far joining raises the film's levels against the substrate's, from where a common vacuum level puts them."}, "search": ["the learned potential PET-MAD, with D3's dispersion, relaxed 32 placings, and has a work of separation of 0.32 J/m² for this one", "CaHI ends, before relaxing and in one cell of its face, in I, Ca at 1.6 Å, H₂ at 2.8 Å", "K₂MgH₄ ends, before relaxing and in one cell of its face, in KH, MgH₂ at 2.0 Å"], "other_endings": [], "bonding": "shortest distance across 3.84 Å (H–I, the film's atom first); contacts within 1.17 times their covalent radii and 0.7 Å of both atoms' shortest: K–I 12.4 per nm² at 3.88–3.89 Å", "structure": {"cell_A": [[4.012, 0.0, 0.0], [0.0, 4.012, 0.0], [0.0, 0.0, 57.6]], "symbols": "I Ca H H Ca I I Ca H H Ca I I Ca H H Ca I H K Mg H H K H H K Mg H H K H H K Mg H H K H", "substrate_atoms": 18, "positions_from_the_learned_potential_A": [[2.01, 4.01, 6.94], [0.0, 2.0, 8.53], [0.0, 4.01, 9.75], [2.0, 2.01, 9.75], [2.01, 0.0, 10.96], [0.0, 2.01, 12.53], [2.01, 0.0, 15.72], [0.0, 2.01, 17.29], [0.0, 0.0, 18.5], [2.01, 2.01, 18.5], [2.01, 0.0, 19.72], [0.0, 2.01, 21.29], [2.01, 0.0, 24.47], [4.01, 2.01, 26.01], [4.01, 4.01, 27.25], [2.0, 2.01, 27.25], [2.0, 4.01, 28.43], [0.0, 2.0, 30.05], [4.0, 0.0, 50.66], [2.0, 2.01, 50.61], [4.01, 0.01, 48.68], [4.01, 2.01, 48.67], [2.0, 0.01, 48.67], [2.0, 2.01, 46.76], [4.01, 0.01, 46.69], [2.0, 2.01, 44.0], [4.01, 0.01, 43.95], [2.0, 2.01, 42.0], [2.0, 0.01, 42.0], [4.01, 2.01, 42.0], [4.01, 0.01, 40.05], [2.0, 2.01, 40.0], [3.99, 0.02, 37.33], [1.99, 2.03, 37.21], [3.99, 0.02, 35.3], [4.0, 2.03, 35.35], [1.99, 0.02, 35.35], [1.99, 2.03, 33.32], [3.99, 0.02, 33.37]], "relaxed_positions_A": [[2.01, 4.01, 6.94], [0.0, 2.0, 8.53], [0.0, 4.01, 9.75], [2.0, 2.01, 9.75], [2.01, 0.0, 10.96], [0.0, 2.01, 12.53], [2.01, 0.0, 15.72], [0.0, 2.01, 17.29], [0.0, 0.0, 18.5], [2.01, 2.01, 18.5], [2.01, 0.0, 19.72], [0.0, 2.01, 21.29], [2.01, 0.0, 24.47], [4.01, 2.01, 26.04], [4.01, 4.01, 27.25], [2.01, 2.01, 27.26], [2.01, 4.01, 28.45], [-0.0, 2.01, 30.05], [4.0, 0.01, 50.68], [1.99, 2.01, 50.64], [4.0, 0.01, 48.71], [4.0, 2.02, 48.69], [1.99, 0.02, 48.69], [1.99, 2.02, 46.78], [4.0, 0.01, 46.72], [2.0, 2.02, 44.02], [4.0, 0.01, 43.97], [2.0, 2.02, 42.03], [2.0, 0.01, 42.03], [4.0, 2.02, 42.03], [4.0, 0.01, 40.08], [2.0, 2.02, 40.03], [4.0, 0.02, 37.31], [1.99, 2.03, 37.25], [4.0, 0.02, 35.31], [4.0, 2.03, 35.32], [1.99, 0.02, 35.32], [1.99, 2.03, 33.38], [4.0, 0.02, 33.33]], "largest_force_eV_per_A": 0.045}, "run_times": ["structure search with the learned potential PET-MAD and D3 (39 atoms): 92 s on 16 vCPUs (AMD EPYC).", "r²SCAN+rVV10 potentials and edges of a bulk crystal in our DFT code, 2 runs (6 to 7 atoms): 4 to 5 s each on 16 vCPUs (AMD EPYC).", "HSE06 band edges of a bulk crystal in our DFT code, 2 runs (6 to 7 atoms): 7 to 10 s each on 16 vCPUs (AMD EPYC).", "r²SCAN+rVV10 relaxation of a slab in our DFT code, 3 runs (18 to 39 atoms): 18 to 63 s each on 16 vCPUs (AMD EPYC, Intel Xeon).", "r²SCAN+rVV10 single point of a slab in our DFT code, 3 runs (18 to 39 atoms): 14 to 65 s each on 16 vCPUs (AMD EPYC, Intel Xeon)."]}